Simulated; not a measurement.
{"material": "Cmcm NiB(010) on P4₂/mnm GeO₂(100)", "family": "metals on semiconductors and insulators", "design": {"substrate": "GeO2", "film": "NiB", "fit": 1}, "method": "One abrupt interface between two stoichiometric slabs in vacuum, at 0 K, with the film strained to the substrate. Indices are on the axes of each space group's standard setting. Each crystal was relaxed beforehand in r²SCAN+rVV10 in VASP. The learned potential PET-MAD ranked its faces and endings, and with D3 chose the arrangement, and but for magnetic metals and some other magnets set the film's thinning and inner displacements and each slab's far face, which DFT holds as they are. r²SCAN+rVV10 in our DFT code (PAW, 480 eV, dipole correction) relaxed up to 6 Å on each side of the interface, and the same atoms of each slab alone, for up to three pairs of endings. The values are those of the pair with the highest work of separation less the cost of its two cuts, which is the potential's less what the bare slabs gain in DFT. Band edges are those of the unstrained bulk crystals in HSE06, plus any spin–orbit shift from r²SCAN in VASP, lined up by the atoms' potentials in each slab's middle, and followed to the interface along any field there.", "check_against_measurements": {"summary": "The barriers were compared with published measurements on 249 pairs, whatever face was measured and with a pair's two barriers related by its measured gap, and were 0.45 eV off for electrons and 0.53 for holes (root mean square), with the largest misses on wide gaps. Their differences between two substrates under one metal beat predicting none, though for electrons only narrowly without the gaps of over 5 eV, but those between two metals on one substrate didn't: they were 0.44 eV off against 0.38, though 70% of those measured at 0.2 eV or more had the right sign. The works were compared with those of 62 pairs, mostly from liquid drops on ceramics or glass and then raised by 28% (the median by which the solid metals' calculated surface energies exceed their liquids' measured surface tensions), and were 0.76 J/m² too high on average, most of all on nitrides, SiC and diamond, and their differences were worse than predicting none (1.04 against 0.54 J/m²). The dipole is unchecked. Where two metals' barriers were calculated to differ by 0.65 eV or more, the measured difference was typically a third of that, so a ranking of metals is the calculation's, and may not hold in real contacts. The 25 electron barriers that were calculated at 0.6 eV or less, with 1.5 eV or more for holes, were 0.5 eV too low on average. About a fifth of the library was added after this comparison: most of its magnets, ordered alloys and semimetals, every crystal of over 24 atoms, and those with Pr, Nd or a noble gas. Eleven electron barriers with those metals, seven of them Cr's, were then 0.77 eV off, or 0.43 without Cr on BN, which was 2.2 eV too low. Three more were stopped unfinished.", "properties": {"electron barrier": {"bar": "missed, with an error in a change of substrate of 0.63 eV, against a bar of 0.40 and 1.31 for predicting no change", "least_change_taken_as_resolved": "0.65 eV"}, "hole barrier": {"bar": "missed, with an error in a change of substrate of 0.80 eV, against a bar of 0.40 and 1.71 for predicting no change", "least_change_taken_as_resolved": "0.8 eV"}}, "failed": {"a barrier's change between two metals on one substrate": "an error of 0.44 eV, against a bar of 0.40 and 0.38 for predicting no change", "work of separation": "an error in a change of 1.04 J/m², against a bar of 0.45 and 0.54 for predicting no change"}}, "known_limit": "Against measurements of liquid metals on crystals with a gap, this method's works of separation did worse than predicting no change. They are those of ideal, clean faces, and can be many times the measured ones, above all on diamond, SiC and nitrides.", "warnings": ["Nothing tests how far the two crystals would react in time, or whether this interface could be grown. Other faces, endings or oxygen contents can give very different values."], "caution": "Some of these results are doubtful; see the notes after them.", "substrate": {"formula": "GeO2", "space_group": "P4_2/mnm", "lattice_lengths_A": [4.4, 4.4, 2.875], "face": "(100)", "cells_in_the_ending": 1, "outer_planes_before_relaxing": "O, Ge at 0.9 Å, O at 1.7 Å, O at 2.2 Å", "on_the_relaxed_bare_face": "each element's outermost atom lies at a depth of 0.0 Å for O and 1.0 Å for Ge", "hse06_gap_eV": 3.75, "r2scan_rvv10_gap_without_spin_orbit_coupling_eV": 2.51, "spin_orbit_coupling_included": true, "bare_ionisation_energy_eV": 9.57, "bare_electron_affinity_eV": 5.82}, "film": {"formula": "NiB", "space_group": "Cmcm", "lattice_lengths_A": [2.908, 7.304, 2.959], "face": "(010)", "cells_in_the_ending": 1, "outer_planes_before_relaxing": "Ni, B at 0.6 Å, B at 1.6 Å, Ni at 2.1 Å", "on_the_relaxed_bare_face": "each element's outermost atom lies at a depth of 0.0 Å for Ni and 0.4 Å for B", "note": "The lattice lengths are the unstrained crystal's, and the bare levels the strained film's.", "bare_work_function_eV": 5.17}, "fit": "3 cells of NiB(010) on 2 of GeO₂(100), with [100] along [001], in 25.3 Å² and 84 atoms; the film is strained by −0.9% and −1.1% in the plane and +1.0% along its normal", "values": {"electron_barrier_eV": -0.05, "hole_barrier_eV": 3.8, "work_of_separation_J_per_m2": 0.69, "shortest_distance_across_A": 1.38, "interface_dipole_eV": -0.6}, "standard_errors": {"electron_barrier_eV": 0.2, "hole_barrier_eV": 0.2, "interface_dipole_eV": 0.2}, "definitions": {"electron_barrier_eV": "The substrate's conduction edge less the Fermi level.", "hole_barrier_eV": "The Fermi level less the substrate's valence edge.", "work_of_separation_J_per_m2": "The energy to part the interface into two relaxed slabs, with the film still strained.", "shortest_distance_across_A": "The shortest distance between an atom of the substrate and one of the film.", "interface_dipole_eV": "How far joining raises the film's levels against the substrate's, from where a common vacuum level puts them.", "standard_errors": "Rough allowances for tied endings, a field in a slab, charge in r²SCAN's bands or a semimetal's gap on the k-mesh. They aren't statistical, and leave out the method's own error."}, "search": ["the learned potential PET-MAD, with D3's dispersion, relaxed 32 placings, and has a work of separation of 1.03 J/m² for this one", "GeO₂ ends, before relaxing and in one cell of its face, in O, Ge at 0.9 Å, O at 1.7 Å, O at 2.2 Å", "NiB ends, before relaxing and in one cell of its face, in Ni, B at 0.6 Å, B at 1.6 Å, Ni at 2.1 Å"], "other_endings": [], "bonding": "shortest distance across 1.38 Å (B–O, the film's atom first); contacts within 1.17 times their covalent radii and 0.7 Å of both atoms' shortest: B–O 4.0 per nm² at 1.38 Å, Ni–O 11.9 per nm² at 2.02–2.07 Å, Ni–Ge 4.0 per nm² at 2.48 Å", "structure": {"cell_A": [[2.875, 0.0, 0.0], [0.0, 8.799, 0.0], [0.0, 0.0, 43.2]], "symbols": "O Ge O O Ge O O Ge O O Ge O O Ge O O Ge O O Ge O O Ge O O Ge O O Ge O O Ge O O Ge O O Ge O O Ge O O Ge O O Ge O Ni B B Ni Ni B B Ni Ni B B Ni Ni B B Ni Ni B B Ni Ni B B Ni Ni B B Ni Ni B B Ni Ni B B Ni", "substrate_atoms": 48, "positions_from_the_learned_potential_A": [[2.87, 1.6, 7.41], [1.44, 2.12, 8.38], [0.0, 3.2, 9.15], [1.44, 0.92, 9.77], [0.0, 0.0, 10.58], [1.44, 3.54, 11.43], [2.88, 1.34, 11.93], [1.44, 2.2, 12.79], [0.0, 3.06, 13.64], [1.44, 0.86, 14.13], [0.0, 0.0, 14.99], [1.44, 3.54, 15.84], [0.0, 1.34, 16.33], [1.44, 2.2, 17.19], [0.0, 3.06, 18.04], [1.44, 0.86, 18.53], [0.0, 0.0, 19.38], [1.44, 3.55, 20.25], [0.01, 1.32, 20.77], [1.44, 2.2, 21.55], [2.86, 3.08, 22.4], [1.52, 0.96, 23.04], [0.11, 0.05, 23.84], [1.29, 3.63, 24.66], [2.87, 6.0, 7.41], [1.44, 6.52, 8.38], [0.0, 7.6, 9.15], [1.44, 5.32, 9.77], [0.0, 4.4, 10.58], [1.44, 7.94, 11.43], [2.88, 5.74, 11.93], [1.44, 6.6, 12.79], [0.0, 7.46, 13.64], [1.44, 5.26, 14.13], [0.0, 4.4, 14.99], [1.44, 7.94, 15.84], [0.0, 5.74, 16.33], [1.44, 6.6, 17.19], [0.0, 7.46, 18.04], [1.44, 5.26, 18.53], [0.0, 4.4, 19.38], [1.44, 7.96, 20.28], [2.86, 5.75, 20.79], [1.43, 6.64, 21.6], [0.01, 7.5, 22.51], [1.38, 5.36, 23.02], [2.76, 4.34, 23.72], [2.37, 6.21, 25.51], [0.89, 3.92, 35.79], [2.33, 2.46, 35.37], [2.33, 3.92, 34.33], [0.89, 2.46, 33.72], [2.32, 3.92, 32.22], [0.89, 2.45, 31.65], [0.89, 3.92, 30.68], [2.33, 2.4, 30.09], [0.9, 3.94, 28.69], [2.34, 2.44, 28.05], [2.35, 3.94, 27.2], [0.91, 2.59, 26.53], [0.89, 0.99, 35.79], [2.33, 8.32, 35.37], [2.33, 0.99, 34.33], [0.89, 8.32, 33.72], [2.32, 0.99, 32.22], [0.89, 8.32, 31.65], [0.88, 0.97, 30.62], [2.32, 8.31, 30.04], [0.87, 0.91, 28.5], [2.29, 8.32, 27.69], [2.29, 1.11, 26.91], [0.79, 8.73, 26.14], [0.89, 6.86, 35.79], [2.33, 5.39, 35.37], [2.33, 6.86, 34.33], [0.89, 5.39, 33.72], [2.32, 6.85, 32.22], [0.89, 5.39, 31.65], [0.89, 6.87, 30.62], [2.33, 5.46, 30.1], [0.89, 6.94, 28.42], [2.34, 5.44, 28.08], [2.36, 6.92, 26.67], [0.91, 5.21, 26.58]], "relaxed_positions_A": [[2.87, 1.6, 7.41], [1.44, 2.12, 8.38], [0.0, 3.2, 9.15], [1.44, 0.92, 9.77], [0.0, 0.0, 10.58], [1.44, 3.54, 11.43], [2.88, 1.34, 11.93], [1.44, 2.2, 12.79], [0.0, 3.06, 13.64], [1.44, 0.86, 14.13], [0.0, 0.0, 14.99], [1.44, 3.54, 15.84], [0.0, 1.34, 16.33], [1.44, 2.2, 17.19], [0.0, 3.06, 18.04], [1.44, 0.86, 18.53], [0.0, 0.0, 19.38], [1.44, 3.53, 20.21], [0.02, 1.31, 20.73], [1.45, 2.18, 21.55], [2.87, 3.08, 22.34], [1.53, 0.94, 23.0], [0.12, 0.06, 23.87], [1.32, 3.48, 24.58], [2.87, 6.0, 7.41], [1.44, 6.52, 8.38], [0.0, 7.6, 9.15], [1.44, 5.32, 9.77], [0.0, 4.4, 10.58], [1.44, 7.94, 11.43], [2.88, 5.74, 11.93], [1.44, 6.6, 12.79], [0.0, 7.46, 13.64], [1.44, 5.26, 14.13], [0.0, 4.4, 14.99], [1.44, 7.94, 15.84], [0.0, 5.74, 16.33], [1.44, 6.6, 17.19], [0.0, 7.46, 18.04], [1.44, 5.26, 18.53], [0.0, 4.4, 19.38], [1.44, 7.94, 20.25], [2.88, 5.73, 20.78], [1.44, 6.62, 21.63], [0.01, 7.5, 22.48], [1.4, 5.33, 23.04], [2.79, 4.27, 23.73], [2.24, 6.47, 25.57], [0.82, 4.11, 35.82], [2.26, 2.65, 35.4], [2.26, 4.11, 34.36], [0.82, 2.65, 33.74], [2.26, 4.11, 32.25], [0.82, 2.65, 31.68], [0.82, 4.11, 30.7], [2.26, 2.62, 30.11], [0.83, 4.13, 28.68], [2.28, 2.65, 28.03], [2.27, 4.12, 27.14], [0.86, 2.75, 26.47], [0.82, 1.18, 35.82], [2.26, 8.51, 35.4], [2.26, 1.18, 34.36], [0.82, 8.51, 33.74], [2.26, 1.18, 32.25], [0.82, 8.51, 31.68], [0.82, 1.17, 30.66], [2.25, 8.5, 30.06], [0.81, 1.16, 28.57], [2.22, 8.54, 27.82], [2.23, 1.29, 26.94], [0.74, 8.85, 26.27], [0.82, 7.05, 35.82], [2.26, 5.58, 35.4], [2.26, 7.05, 34.36], [0.82, 5.58, 33.74], [2.26, 7.05, 32.25], [0.82, 5.58, 31.68], [0.82, 7.06, 30.65], [2.26, 5.62, 30.1], [0.81, 7.09, 28.48], [2.25, 5.62, 28.08], [2.24, 7.09, 26.81], [0.8, 5.41, 26.53]], "largest_force_eV_per_A": 0.03}, "notes_on_the_results": {"warnings": ["The Fermi level has reached r²SCAN's own conduction band, whose carriers hold it back, so the barriers are less sure. The edges are read just behind the relaxed atoms.", "A negative barrier's size isn't reliable, since the edges were corrected after the charge had settled, and the k-mesh misses the band's extremum. It means that there is little or no barrier, and that the other is about the gap.", "The joined cell has rearranged, moving an atom of O in GeO₂ by 1.9 Å, and another search could end elsewhere.", "The crystals have begun to react or mix, and the values include that. These atoms have lost at least half of their shortest bonds to their own crystal, and are bonded to the other: 1 O of GeO₂ (from Ge to B)."]}, "run_times": ["structure search with the learned potential PET-MAD and D3 (84 atoms): 160 s on 16 vCPUs (Intel Xeon).", "r²SCAN+rVV10 potentials and edges of a bulk crystal in our DFT code (6 atoms): 4 s on 16 vCPUs (AMD EPYC).", "HSE06 band edges of a bulk crystal in our DFT code (6 atoms): 5 s on 16 vCPUs (AMD EPYC).", "r²SCAN+rVV10 relaxation of a slab in our DFT code, 3 runs (36 to 84 atoms): 30 to 331 s each on 16 vCPUs (AMD EPYC).", "r²SCAN+rVV10 single point of a slab in our DFT code, 3 runs (36 to 84 atoms): 39 to 128 s each on 16 vCPUs (AMD EPYC, Intel Xeon)."]}